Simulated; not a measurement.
{"property": "nucleation of a metal on a surface: a small cluster, flat against heaped", "metal": "Pt", "atoms": 3, "substrate": "Ti(0001)", "series": ["Pt clusters on Ti(0001), by the number of atoms", "Clusters of 3 atoms on Ti(0001), by the metal", "Clusters of 3 Pt atoms, by the substrate"], "slab": "The slab was cut from the bulk crystal, and its lowest 32 atoms are held. Its cell has 64 atoms.", "method": "Plane-wave PAW DFT, with a dipole correction, a 3×3 k-mesh and 0.15 eV of Gaussian smearing, from which the energies are extrapolated to none. PBEsol (cutoff 420 eV) chose the structures. r²SCAN+rVV10 (570 eV) and RPBE (420 eV) relaxed those again wherever they give a value, with no wider search. Each of these has its own lattice constant, with r²SCAN+rVV10's c/a. In the DFT code each final energy had a search for lower electronic states with collinear spins, which doesn't try every magnetic order. There is no spin–orbit, zero-point or thermal term, and no vibrations were calculated. The free atom is in each method's lowest state, which needn't be the real atom's.", "search": "The learned potentials PET-MAD-S v1.6.0 and PET-OMat-S v1.0.0 (with D3) relaxed 200 random, grown and altered starts, and any that split or came within 4.3 Å of its periodic image was dropped. PBEsol at 420 eV on a 2×2 k-mesh shifted off Γ began to relax 8 of their low structures, and went on with 4, of which 2 had the full settings. A potential also chose some of the relaxations' steps, but every structure here ends on DFT's own forces (at most 0.06 eV/Å, or 0.08 in the other relaxed methods).", "definitions": "A cluster is heaped if an atom sits on top of others, or stands over 1.2 Å above one and clearly further from the slab, so an upright one counts. Any other is called flat, and can be tilted, puckered or even three-dimensional. Either may be a saddle. One under which a bond of the slab has parted counts apart, as reacted. Reactions, alloying and defects weren't searched for. But for their difference, the energies are of the lower of flat and heaped, and a positive binding is a gain.", "known_errors": "This method missed our own marks against measurements. In r²SCAN+rVV10, dimers' binding on metals had a median error of 47% (0.09 eV; always guessing the measured median gives 34%), too strong in 6 of 14, with the right sign in 10 of 11 changes over 0.1 eV. Lone atoms' binding, nearly all on metals, had a median error of 26% (0.53 eV; always guessing the measured median gives 15%), too strong in 21 of 26, with the right sign in 48 of 62 changes over 0.1 eV. Whether the flat cluster of six is the lower gave the observed wetting in 50 of 59 pairs, and wrongly said 'wets' in 9 and 'does not wet' in 0, while guessing that metals alone are wetted gets 50. No nitride, silica or passivated face was among these. A search of twice the effort from another seed, on 25 random pairs of this sort, ended over 0.1 eV lower for 8 of 129 structures and as much higher for 1 (by at most 1.2 eV, or 11% of that one's binding against free atoms). It found 6 forms that the first hadn't, and missed 3. With a denser mesh (and a metal one layer thicker) or a wider sheet, the binding per atom of 12 clusters of four against free atoms moved by at most 0.09 eV (2%). Heaped less flat moved by at most 0.11 eV (10% of its mean size), but for one case whose new search missed the lowest heap, by 2.0 eV.", "doubts": ["Some of these results are doubtful; see the notes after them."], "energies_eV": {"binding per atom, against lone adatoms": {"PBEsol": -0.05, "r²SCAN+rVV10": 0.16, "RPBE": -0.05}, "binding of the last atom, against a lone adatom": {"PBEsol": -0.02, "r²SCAN+rVV10": 0.28, "RPBE": -0.05}, "energy per atom over the bulk metal": {"PBEsol": -1.44, "r²SCAN+rVV10": -1.25, "RPBE": -1.69}, "binding per atom, against free atoms": {"PBEsol": 7.85, "r²SCAN+rVV10": 7.36, "RPBE": 6.52}}, "agreement_on_the_sign": {"binding per atom, against lone adatoms": "the methods disagree"}, "forms_not_found": {"heaped": "The potentials' search gave no heaped structure, so DFT tried none."}, "structures_in_PBEsol": {"surface_cell_ang": [[11.6, 0.0], [5.8, 10.05]], "flat": {"shape": "a line", "raised_atoms": 0, "distances_between_neighbours_ang": [2.84, 2.84], "each_atom's_nearest_in_the_slab_ang": ["Ti 2.40, Ti 2.48, Ti 2.50", "Ti 2.46, Ti 2.51, Ti 2.51", "Ti 2.40, Ti 2.48, Ti 2.50"], "heights_over_the_clean_slab's_highest_atom_but_H_ang": [1.76, 1.84, 1.76], "largest_move_of_a_slab_atom_but_H_ang": 0.22, "atoms'_Hirshfeld_moments_muB": [0.0, 0.0, 0.0], "moment_of_the_cell_muB": 12.0, "work_function_eV": 4.44, "binding_within_the_cluster_lifted_off_and_frozen_eV": 5.1, "binding_of_that_frozen_cluster_to_the_slab_eV": 18.46, "distance_to_its_periodic_image_ang": 6.0, "atoms_from_its_middle_ang": ["Pt -1.48 -2.40 -0.03", "Pt 0.15 -0.08 0.05", "Pt 1.34 2.49 -0.03"], "nearest_slab_atoms_ang": ["Ti 0.01 3.36 -1.83", "Ti -2.91 -1.69 -1.83", "Ti -1.38 0.79 -1.66", "Ti 0.07 -1.74 -1.83", "Ti 1.54 0.81 -1.83", "Ti 2.99 3.31 -1.72", "Ti -1.37 -4.24 -1.72"]}}, "lone_adatom": {"binding_against_the_free_atom_eV": {"PBEsol": 7.91, "r²SCAN+rVV10": 7.2, "RPBE": 6.57}, "in_PBEsol": {"each_atom's_nearest_in_the_slab_ang": ["Ti 2.44, Ti 2.44, Ti 2.45"], "heights_over_the_clean_slab's_highest_atom_but_H_ang": [1.72], "largest_move_of_a_slab_atom_but_H_ang": 0.11, "atoms'_Hirshfeld_moments_muB": [0.0], "moment_of_the_cell_muB": 13.9, "work_function_eV": 4.43}}, "free_atom's_unpaired_electrons": {"PBEsol": 2.0, "r²SCAN+rVV10": 2.0, "RPBE": 2.0}, "bulk_metal_cohesive_energy_eV": {"PBEsol": 6.41, "r²SCAN+rVV10": 6.11, "RPBE": 4.83}, "clean_slab_in_PBEsol": {"work_function_eV": 4.47}, "other_runs": "Those of the lone adatom, the clean slab and the other references are in this pair's record of two atoms, and each smaller cluster's in its own.", "notes_on_the_results": {"doubts": ["Under the lone adatom, the slab's own moment changed by -3 μB in PBEsol.", "Under the flat cluster of 2, the slab's own moment changed by -4 μB in PBEsol.", "Under the flat cluster, the slab's own moment changed by -5 μB in PBEsol.", "The program questioned the state or energy of the lone adatom in PBEsol (unconfirmed_state), the flat cluster of 2 in PBEsol (unconfirmed_state), the flat cluster in PBEsol (unconfirmed_state), the clean slab in PBEsol (unconfirmed_state) and the free atom in PBEsol (fractionally_occupied_shell).", "The clean slab is magnetic in PBEsol, r²SCAN+rVV10 and RPBE, which may be an artefact, and the energies there include whatever of that magnetism the metal quenches."]}, "run_times": ["search for a cluster's structures on the learned potential PET-MAD-S v1.6.0 (67 atoms): 302 s on 8 vCPUs (AMD EPYC).", "search for a cluster's structures on the learned potential PET-OMat-S v1.0.0 (67 atoms): 240 s on 8 vCPUs (AMD EPYC).", "PBEsol points of a first look at a cluster (first steps chosen on PET-MAD-S v1.6.0, corrected to them), in the DFT code, 4 runs (67 atoms): 372 to 429 s each on 8 vCPUs (AMD EPYC 9755).", "PBEsol points of a first look at a cluster (first steps chosen on PET-OMat-S v1.0.0, corrected to them), in the DFT code, 4 runs (67 atoms): 280 to 351 s each on 8 vCPUs (AMD EPYC 9755).", "PBEsol points that relax a cluster (first steps chosen on PET-MAD-S v1.6.0, corrected to them), in the DFT code (67 atoms): 351 s on 8 vCPUs (AMD EPYC 9755).", "PBEsol points that relax a cluster, with the search for lower states (first steps chosen on PET-MAD-S v1.6.0, corrected to them), in the DFT code, 2 runs (67 atoms): 1,450 to 1,558 s each on 16 vCPUs (Intel Xeon).", "r²SCAN+rVV10 points that relax a cluster, with the search for lower states (first steps chosen on PET-MAD-S v1.6.0, corrected to them), in the DFT code (67 atoms): 1,221 s on 16 vCPUs (Intel Xeon).", "RPBE points that relax a cluster, with the search for lower states (first steps chosen on PET-MAD-S v1.6.0, corrected to them), in the DFT code (67 atoms): 559 s on 16 vCPUs (Intel Xeon 6975P-C).", "PBEsol single points of a cluster lifted off its slab, with the search for lower states, in the DFT code (3 atoms): 84 s on 8 vCPUs (Intel Xeon)."]}